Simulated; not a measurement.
{"material": "I4₁22 CdAs₂(100) on R-3 ZnPdF₆(01-12)", "family": "junctions of semiconductors and insulators", "design": {"substrate": "ZnPdF6", "film": "CdAs2", "fit": 1}, "method": "One abrupt interface between two stoichiometric slabs in vacuum, at 0 K, with the film strained to the substrate. Indices are on the axes of each space group's standard setting. Each crystal was relaxed beforehand in r²SCAN+rVV10 in VASP. The learned potential PET-MAD ranked its faces and endings, and with D3 chose the arrangement, and but for magnetic metals and some other magnets set the film's thinning and inner displacements and each slab's far face, which DFT holds as they are. r²SCAN+rVV10 in our DFT code (PAW, 480 eV, dipole correction) relaxed up to 6 Å on each side of the interface, and the same atoms of each slab alone, for up to three pairs of endings. The values are those of the pair with the highest work of separation less the cost of its two cuts, which is the potential's less what the bare slabs gain in DFT. Band edges are those of the unstrained bulk crystals in HSE06, plus any spin–orbit shift from r²SCAN in VASP, lined up by the atoms' potentials in each slab's middle, and followed to the interface along any field there.", "check_against_measurements": {"summary": "The valence offsets were compared with published measurements on 103 pairs, whatever face was measured, and the conduction offsets on 40, many of them derived from measured gaps. They were 0.91 and 0.93 eV off (root mean square). Half of the valence offsets were within 0.38 eV, but 19 missed by over 1 eV, and the worst by 3.9 eV. Sorted afterwards, those with a face that is said to be made neutral by a partly filled plane, or with a warning of a field, did no better than predicting no change, and those with a gap of over 6 eV were about 1.2 eV off. The work and the dipole are unchecked. About a fifth of the library was added after this comparison: most of its magnets, ordered alloys and semimetals, every crystal of over 24 atoms, and those with Pr, Nd or a noble gas.", "properties": {"valence offset": {"bar": "missed, with a mean error in a change of 0.92 eV, against a bar of 0.35 and 1.76 for predicting no change", "least_change_taken_as_resolved": "0.95 eV"}, "conduction offset": {"bar": "missed, with a mean error in a change of 0.70 eV, against a bar of 0.35 and 1.42 for predicting no change", "least_change_taken_as_resolved": "0.95 eV"}}}, "known_limit": "Our DFT code often warns that a k-mesh, which is shifted off Γ, lacks the crystal's symmetry. For 107 bulk crystals with that warning, the HSE06 gaps were within 0.1 eV of VASP's. Its effect on the slabs is untested.", "warnings": ["Nothing tests how far the two crystals would react in time, or whether this interface could be grown. Other faces, endings or oxygen contents can give very different values."], "caution": "Some of these results are doubtful; see the notes after them.", "substrate": {"formula": "ZnPdF6", "space_group": "R-3", "lattice_lengths_A": [4.864, 4.864, 13.649], "face": "(01-12)", "cells_in_the_ending": 1, "outer_planes_before_relaxing": "F, F₂ at 1.2 Å, ZnPd at 1.7 Å, F₂ at 2.3 Å (the cut goes through a plane of F₂, and leaves it partly filled, with F)", "on_the_relaxed_bare_face": "each element's outermost atom lies at a depth of 0.0 Å for F, 1.7 Å for Pd and 1.9 Å for Zn", "hse06_gap_eV": 3.9, "r2scan_rvv10_gap_without_spin_orbit_coupling_eV": 2.19, "spin_orbit_coupling_included": true, "bare_ionisation_energy_eV": 11.02, "bare_electron_affinity_eV": 7.12}, "film": {"formula": "CdAs2", "space_group": "I4_122", "lattice_lengths_A": [7.997, 7.997, 4.701], "face": "(100)", "cells_in_the_ending": 1, "outer_planes_before_relaxing": "Cd, As at 0.5 Å, As₂ at 2.0 Å (the cut goes through a plane of Cd₂, and leaves it partly filled, with Cd)", "on_the_relaxed_bare_face": "each element's outermost atom lies at a depth of 0.0 Å for As and 0.0 Å for Cd", "note": "The lattice lengths are the unstrained crystal's, and the bare levels the strained film's.", "hse06_gap_eV": 0.91, "r2scan_rvv10_gap_without_spin_orbit_coupling_eV": 0.6, "spin_orbit_coupling_included": true, "bare_ionisation_energy_eV": 4.6, "bare_electron_affinity_eV": 3.69}, "fit": "2 cells of CdAs₂(100) on 3 of ZnPdF₆(01-12), with [001] along [2-1-10], in 78.0 Å² and 216 atoms; the film is strained by +3.5% and +0.3% in the plane and −2.7% along its normal", "values": {"valence_offset_eV": 2.91, "conduction_offset_eV": -0.08, "work_of_separation_J_per_m2": 1.29, "shortest_distance_across_A": 1.87, "interface_dipole_eV": -3.51, "alignment": "between types I and II, as the two conduction edges are nearly level"}, "standard_errors": {}, "definitions": {"valence_offset_eV": "The film's valence edge less the substrate's.", "conduction_offset_eV": "The film's conduction edge less the substrate's.", "work_of_separation_J_per_m2": "The energy to part the interface into two relaxed slabs, with the film still strained.", "shortest_distance_across_A": "The shortest distance between an atom of the substrate and one of the film.", "interface_dipole_eV": "How far joining raises the film's levels against the substrate's, from where a common vacuum level puts them."}, "search": ["the learned potential PET-MAD, with D3's dispersion, relaxed 32 placings, and has a work of separation of 1.63 J/m² for this one", "ZnPdF₆ ends, before relaxing and in one cell of its face, in F, F₂ at 1.2 Å, ZnPd at 1.7 Å, F₂ at 2.3 Å (the cut goes through a plane of F₂, and leaves it partly filled, with F)", "CdAs₂ ends, before relaxing and in one cell of its face, in Cd, As at 0.5 Å, As₂ at 2.0 Å (the cut goes through a plane of Cd₂, and leaves it partly filled, with Cd)", "CdAs₂ is chiral, and the search may have laid it in either hand"], "other_endings": [], "bonding": "shortest distance across 1.87 Å (As–F, the film's atom first); contacts within 1.17 times their covalent radii and 0.7 Å of both atoms' shortest: As–F 1.3 per nm² at 1.87 Å, Cd–F 7.7 per nm² at 2.11–2.35 Å", "structure": {"cell_A": [[4.864, 0.0, 0.0], [0.0, 16.04, 0.0], [0.0, 0.0, 60.48]], "symbols": "F F F Zn Pd F F F F F F Zn Pd F F F F F F Zn Pd F F F F F F Zn Pd F F F F F F Zn Pd F F F F F F Zn Pd F F F F F F Zn Pd F F F F F F Zn Pd F F F F F F Zn Pd F F F F F F Zn Pd F F F F F F Zn Pd F F F F F F Zn Pd F F F F F F Zn Pd F F F F F F Zn Pd F F F F F F Zn Pd F F F F F F Zn Pd F F F F F F Zn Pd F F F F F F Zn Pd F F F Cd As As As As Cd Cd As As As As Cd Cd As As As As Cd Cd As As As As Cd Cd As As As As Cd Cd As As As As Cd Cd As As As As Cd Cd As As As As Cd Cd As As As As Cd Cd As As As As Cd Cd As As As As Cd Cd As As As As Cd", "substrate_atoms": 144, "positions_from_the_learned_potential_A": [[0.7, 2.52, 7.63], [3.31, 3.33, 8.78], [3.98, 0.67, 8.77], [2.5, 4.96, 9.53], [4.85, 2.31, 9.33], [0.83, 3.96, 9.87], [1.53, 1.28, 9.86], [4.11, 2.07, 11.15], [3.25, 4.76, 11.32], [0.89, 0.15, 12.43], [1.63, 2.87, 12.46], [4.85, 1.85, 13.0], [2.44, 4.52, 13.04], [3.23, 0.83, 13.59], [4.0, 3.56, 13.6], [1.66, 4.28, 14.78], [0.77, 1.62, 14.87], [3.3, 2.34, 16.04], [4.07, 5.07, 16.06], [2.43, 4.05, 16.62], [0.0, 1.38, 16.62], [0.8, 3.04, 17.17], [1.56, 0.42, 17.19], [4.1, 1.15, 18.36], [3.2, 3.83, 18.45], [0.87, 4.55, 19.63], [1.64, 1.94, 19.64], [0.0, 0.92, 20.2], [2.43, 3.59, 20.2], [3.23, 5.25, 20.76], [4.0, 2.63, 20.77], [1.66, 3.36, 21.95], [0.77, 0.7, 22.04], [3.3, 1.42, 23.21], [4.07, 4.15, 23.23], [2.43, 3.15, 23.76], [4.86, 0.46, 23.77], [0.85, 2.06, 24.43], [1.53, 4.82, 24.42], [4.07, 0.23, 25.51], [3.14, 2.95, 25.64], [0.64, 4.39, 28.89], [2.23, 0.84, 27.11], [0.55, 0.01, 26.82], [2.66, 2.7, 27.5], [3.16, 4.53, 27.9], [4.77, 0.86, 28.45], [2.43, 2.45, 29.51], [0.7, 7.86, 7.63], [3.31, 8.68, 8.78], [3.98, 6.02, 8.77], [2.5, 10.3, 9.53], [4.85, 7.66, 9.33], [0.83, 9.31, 9.87], [1.53, 6.63, 9.86], [4.11, 7.42, 11.15], [3.25, 10.1, 11.32], [0.89, 5.49, 12.43], [1.63, 8.21, 12.46], [4.85, 7.19, 13.0], [2.44, 9.86, 13.04], [3.23, 6.17, 13.59], [4.0, 8.9, 13.6], [1.66, 9.63, 14.78], [0.77, 6.96, 14.87], [3.3, 7.69, 16.04], [4.07, 10.42, 16.06], [2.43, 9.4, 16.62], [0.0, 6.73, 16.62], [0.8, 8.39, 17.17], [1.56, 5.77, 17.19], [4.1, 6.49, 18.36], [3.2, 9.18, 18.45], [0.87, 9.9, 19.63], [1.64, 7.28, 19.64], [0.0, 6.27, 20.2], [2.43, 8.94, 20.2], [3.23, 10.6, 20.76], [4.0, 7.98, 20.77], [1.66, 8.7, 21.95], [0.77, 6.04, 22.04], [3.3, 6.77, 23.21], [4.07, 9.5, 23.23], [2.43, 8.48, 23.75], [0.01, 5.81, 23.78], [0.83, 7.44, 24.38], [1.53, 10.16, 24.38], [4.14, 5.57, 25.56], [3.25, 8.21, 25.64], [0.94, 8.89, 26.9], [1.66, 6.36, 26.95], [4.86, 5.41, 27.35], [2.56, 8.0, 27.44], [3.42, 9.63, 28.01], [4.11, 7.06, 28.15], [1.88, 7.96, 29.41], [0.7, 13.21, 7.63], [3.31, 14.03, 8.78], [3.98, 11.37, 8.77], [2.5, 15.65, 9.53], [4.85, 13.0, 9.33], [0.83, 14.65, 9.87], [1.53, 11.98, 9.86], [4.11, 12.76, 11.15], [3.25, 15.45, 11.32], [0.89, 10.84, 12.43], [1.63, 13.56, 12.46], [4.85, 12.54, 13.0], [2.44, 15.21, 13.04], [3.23, 11.52, 13.59], [4.0, 14.25, 13.6], [1.66, 14.97, 14.78], [0.77, 12.31, 14.87], [3.3, 13.04, 16.04], [4.07, 15.76, 16.06], [2.43, 14.75, 16.62], [0.0, 12.07, 16.62], [0.8, 13.73, 17.17], [1.56, 11.11, 17.19], [4.1, 11.84, 18.36], [3.2, 14.52, 18.45], [0.87, 15.25, 19.63], [1.64, 12.63, 19.64], [0.0, 11.61, 20.2], [2.43, 14.29, 20.2], [3.23, 15.95, 20.76], [4.0, 13.33, 20.77], [1.66, 14.05, 21.95], [0.77, 11.39, 22.04], [3.3, 12.11, 23.21], [4.07, 14.84, 23.23], [2.44, 13.81, 23.79], [0.0, 11.16, 23.77], [0.8, 12.81, 24.37], [1.51, 15.52, 24.52], [4.03, 10.92, 25.5], [3.11, 13.62, 25.71], [0.75, 14.24, 27.32], [1.75, 11.41, 26.73], [0.05, 10.59, 27.17], [2.51, 13.03, 27.46], [3.28, 14.62, 28.28], [4.32, 12.04, 28.34], [1.91, 12.54, 29.29], [3.38, 2.0, 52.81], [1.44, 3.66, 52.85], [2.81, 5.08, 51.41], [0.51, 2.06, 51.22], [4.01, 3.6, 49.84], [1.07, 5.54, 49.43], [2.36, 1.58, 49.18], [4.1, 7.51, 48.89], [0.44, 8.97, 47.39], [2.87, 6.05, 47.38], [1.66, 7.51, 45.86], [3.48, 1.5, 45.44], [4.71, 5.5, 45.44], [1.66, 3.5, 45.02], [2.87, 4.96, 43.5], [0.44, 2.04, 43.49], [4.09, 3.5, 41.97], [1.05, 5.51, 41.55], [2.28, 1.49, 41.55], [4.09, 7.51, 41.13], [0.44, 8.97, 39.61], [2.87, 6.05, 39.6], [1.66, 7.51, 38.07], [3.48, 1.5, 37.66], [4.71, 5.5, 37.66], [1.66, 3.5, 37.24], [2.87, 4.96, 35.71], [0.44, 2.04, 35.71], [4.09, 3.51, 34.23], [1.01, 5.52, 33.75], [2.32, 1.5, 33.75], [3.97, 7.46, 33.36], [0.28, 8.99, 31.84], [2.8, 5.89, 31.81], [0.95, 6.98, 30.71], [4.75, 2.6, 29.72], [3.38, 10.01, 52.81], [1.44, 11.68, 52.85], [2.81, 13.1, 51.41], [0.51, 10.08, 51.22], [4.01, 11.62, 49.84], [1.07, 13.56, 49.43], [2.36, 9.6, 49.18], [4.1, 15.53, 48.89], [0.44, 0.95, 47.39], [2.87, 14.07, 47.38], [1.66, 15.53, 45.86], [3.48, 9.52, 45.44], [4.71, 13.52, 45.44], [1.66, 11.52, 45.02], [2.87, 12.98, 43.5], [0.44, 10.06, 43.49], [4.09, 11.52, 41.97], [1.05, 13.53, 41.55], [2.28, 9.51, 41.55], [4.09, 15.53, 41.13], [0.44, 0.95, 39.61], [2.87, 14.07, 39.6], [1.66, 15.53, 38.07], [3.48, 9.52, 37.66], [4.71, 13.52, 37.66], [1.66, 11.52, 37.24], [2.87, 12.98, 35.71], [0.44, 10.06, 35.71], [4.1, 11.53, 34.21], [1.09, 13.57, 33.67], [2.23, 9.54, 33.58], [4.14, 15.58, 33.28], [0.57, 1.03, 31.82], [2.98, 14.11, 31.72], [1.8, 15.66, 30.33], [0.05, 13.83, 29.55]], "relaxed_positions_A": [[0.7, 2.52, 7.63], [3.31, 3.33, 8.78], [3.98, 0.67, 8.77], [2.5, 4.96, 9.53], [4.85, 2.31, 9.33], [0.83, 3.96, 9.87], [1.53, 1.28, 9.86], [4.11, 2.07, 11.15], [3.25, 4.76, 11.32], [0.89, 0.15, 12.43], [1.63, 2.87, 12.46], [4.85, 1.85, 13.0], [2.44, 4.52, 13.04], [3.23, 0.83, 13.59], [4.0, 3.56, 13.6], [1.66, 4.28, 14.78], [0.77, 1.62, 14.87], [3.3, 2.34, 16.04], [4.07, 5.07, 16.06], [2.43, 4.05, 16.62], [0.0, 1.38, 16.62], [0.8, 3.04, 17.17], [1.56, 0.42, 17.19], [4.1, 1.15, 18.36], [3.2, 3.83, 18.45], [0.87, 4.55, 19.63], [1.64, 1.94, 19.64], [0.0, 0.92, 20.2], [2.43, 3.59, 20.2], [3.23, 5.25, 20.76], [4.0, 2.63, 20.77], [1.66, 3.36, 21.95], [0.77, 0.7, 22.04], [3.3, 1.42, 23.21], [4.07, 4.15, 23.23], [2.42, 3.12, 23.77], [4.84, 0.46, 23.77], [0.76, 2.13, 24.32], [1.56, 4.83, 24.38], [3.95, 0.26, 25.47], [3.08, 2.92, 25.59], [0.94, 4.78, 29.09], [1.34, 1.05, 26.78], [-0.26, 0.01, 27.25], [2.49, 2.5, 27.39], [3.72, 3.94, 28.01], [4.48, 1.01, 28.89], [2.13, 2.17, 29.33], [0.7, 7.86, 7.63], [3.31, 8.68, 8.78], [3.98, 6.02, 8.77], [2.5, 10.3, 9.53], [4.85, 7.66, 9.33], [0.83, 9.31, 9.87], [1.53, 6.63, 9.86], [4.11, 7.42, 11.15], [3.25, 10.1, 11.32], [0.89, 5.49, 12.43], [1.63, 8.21, 12.46], [4.85, 7.19, 13.0], [2.44, 9.86, 13.04], [3.23, 6.17, 13.59], [4.0, 8.9, 13.6], [1.66, 9.63, 14.78], [0.77, 6.96, 14.87], [3.3, 7.69, 16.04], [4.07, 10.42, 16.06], [2.43, 9.4, 16.62], [0.0, 6.73, 16.62], [0.8, 8.39, 17.17], [1.56, 5.77, 17.19], [4.1, 6.49, 18.36], [3.2, 9.18, 18.45], [0.87, 9.9, 19.63], [1.64, 7.28, 19.64], [0.0, 6.27, 20.2], [2.43, 8.94, 20.2], [3.23, 10.6, 20.76], [4.0, 7.98, 20.77], [1.66, 8.7, 21.95], [0.77, 6.04, 22.04], [3.3, 6.77, 23.21], [4.07, 9.5, 23.23], [2.44, 8.48, 23.78], [0.01, 5.8, 23.79], [0.83, 7.44, 24.36], [1.56, 10.18, 24.36], [4.21, 5.5, 25.6], [3.31, 8.14, 25.53], [1.0, 8.89, 26.83], [1.84, 6.23, 26.93], [5.0, 5.38, 27.39], [2.62, 7.96, 27.37], [3.44, 9.61, 27.86], [4.18, 7.01, 28.1], [2.03, 8.13, 29.36], [0.7, 13.21, 7.63], [3.31, 14.03, 8.78], [3.98, 11.37, 8.77], [2.5, 15.65, 9.53], [4.85, 13.0, 9.33], [0.83, 14.65, 9.87], [1.53, 11.98, 9.86], [4.11, 12.76, 11.15], [3.25, 15.45, 11.32], [0.89, 10.84, 12.43], [1.63, 13.56, 12.46], [4.85, 12.54, 13.0], [2.44, 15.21, 13.04], [3.23, 11.52, 13.59], [4.0, 14.25, 13.6], [1.66, 14.97, 14.78], [0.77, 12.31, 14.87], [3.3, 13.04, 16.04], [4.07, 15.76, 16.06], [2.43, 14.75, 16.62], [0.0, 12.07, 16.62], [0.8, 13.73, 17.17], [1.56, 11.11, 17.19], [4.1, 11.84, 18.36], [3.2, 14.52, 18.45], [0.87, 15.25, 19.63], [1.64, 12.63, 19.64], [0.0, 11.61, 20.2], [2.43, 14.29, 20.2], [3.23, 15.95, 20.76], [4.0, 13.33, 20.77], [1.66, 14.05, 21.95], [0.77, 11.39, 22.04], [3.3, 12.11, 23.21], [4.07, 14.84, 23.23], [2.43, 13.83, 23.81], [0.0, 11.16, 23.78], [0.8, 12.8, 24.36], [1.5, 15.52, 24.39], [4.13, 10.94, 25.55], [3.14, 13.67, 25.63], [0.32, 14.25, 27.58], [1.86, 11.54, 26.89], [0.19, 10.64, 27.26], [2.49, 13.31, 27.44], [2.92, 15.16, 28.05], [4.71, 11.44, 28.97], [2.01, 12.98, 29.37], [3.46, 2.38, 52.74], [1.52, 4.04, 52.78], [2.89, 5.47, 51.33], [0.59, 2.45, 51.14], [4.09, 3.99, 49.77], [1.15, 5.93, 49.35], [2.44, 1.96, 49.1], [4.18, 7.89, 48.82], [0.52, 9.36, 47.31], [2.95, 6.44, 47.31], [1.74, 7.9, 45.78], [3.56, 1.89, 45.36], [4.79, 5.89, 45.37], [1.74, 3.89, 44.94], [2.95, 5.35, 43.42], [0.52, 2.43, 43.42], [4.18, 3.89, 41.89], [1.13, 5.9, 41.47], [2.36, 1.88, 41.48], [4.17, 7.9, 41.05], [0.52, 9.36, 39.53], [2.95, 6.44, 39.53], [1.74, 7.9, 38.0], [3.56, 1.89, 37.58], [4.79, 5.89, 37.59], [1.74, 3.89, 37.16], [2.95, 5.35, 35.64], [0.52, 2.43, 35.64], [4.18, 3.89, 34.13], [1.08, 5.89, 33.71], [2.44, 1.89, 33.78], [4.02, 7.86, 33.22], [0.34, 9.37, 31.67], [2.88, 6.22, 31.76], [0.99, 7.27, 30.66], [4.82, 2.97, 29.75], [3.46, 10.4, 52.74], [1.52, 12.06, 52.78], [2.89, 13.49, 51.33], [0.59, 10.47, 51.14], [4.09, 12.01, 49.77], [1.15, 13.95, 49.35], [2.44, 9.98, 49.1], [4.18, 15.91, 48.82], [0.52, 1.34, 47.31], [2.95, 14.46, 47.31], [1.74, 15.92, 45.78], [3.56, 9.91, 45.36], [4.79, 13.91, 45.37], [1.74, 11.91, 44.94], [2.95, 13.37, 43.42], [0.52, 10.44, 43.42], [4.18, 11.91, 41.89], [1.13, 13.92, 41.47], [2.36, 9.9, 41.48], [4.17, 15.92, 41.05], [0.52, 1.34, 39.53], [2.95, 14.46, 39.53], [1.74, 15.92, 38.0], [3.56, 9.91, 37.58], [4.79, 13.91, 37.59], [1.74, 11.91, 37.16], [2.95, 13.37, 35.64], [0.52, 10.44, 35.64], [4.15, 11.89, 34.1], [1.11, 13.94, 33.75], [2.23, 9.9, 33.5], [4.25, 15.99, 33.23], [0.73, 1.47, 31.84], [3.14, 14.54, 31.6], [1.5, 15.72, 30.39], [-0.31, 13.47, 29.53]], "largest_force_eV_per_A": 0.074}, "notes_on_the_results": {"warnings": ["ZnPdF₆'s bare levels, and so the dipole, are those of its partly filled plane, and may be far from a real surface's. So may the line-up, where the crystals hardly bond.", "CdAs₂'s bare levels, and so the dipole, are those of its partly filled plane, and may be far from a real surface's. So may the line-up, where the crystals hardly bond.", "The joined cell has next to no gap in r²SCAN, so the offsets depend on how the states there are filled.", "The joined cell has rearranged, moving an atom of F in ZnPdF₆ by 2.6 Å and an atom of Cd in CdAs₂ by 2.9 Å, and another search could end elsewhere.", "The crystals have begun to react or mix, and the values include that. These atoms have lost at least half of their shortest bonds to their own crystal, and are bonded to the other: 3 F of ZnPdF₆ (from Pd to Cd) and 1 Cd of CdAs₂ (from As to F)."]}, "run_times": ["structure search with the learned potential PET-MAD and D3 (216 atoms): 635 s on 16 vCPUs (AMD EPYC).", "r²SCAN+rVV10 potentials and edges of a bulk crystal in our DFT code, 2 runs (6 to 8 atoms): 7 to 8 s each on 16 vCPUs (AMD EPYC).", "HSE06 band edges of a bulk crystal in our DFT code, 2 runs (6 to 8 atoms): 15 to 24 s each on 16 vCPUs (AMD EPYC).", "r²SCAN+rVV10 relaxation of a slab in our DFT code, 5 runs (72 to 216 atoms): 157 to 4,287 s each on 16 vCPUs (AMD EPYC, Intel Xeon).", "r²SCAN+rVV10 single point of a slab in our DFT code (216 atoms): 417 s on 60 vCPUs (AMD EPYC).", "r²SCAN+rVV10 single point of a slab in our DFT code, 2 runs (72 to 144 atoms): 124 to 168 s each on 16 vCPUs (AMD EPYC)."]}